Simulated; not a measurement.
{"material": "Fm-3m Au(111) on C2/m In₂Ge₂O₇(010)", "family": "metals on semiconductors and insulators", "design": {"substrate": "In2Ge2O7", "film": "Au", "fit": 1}, "method": "One abrupt interface between two stoichiometric slabs in vacuum, at 0 K, with the film strained to the substrate. Indices are on the axes of each space group's standard setting. Each crystal was relaxed beforehand in r²SCAN+rVV10 in VASP. The learned potential PET-MAD ranked its faces and endings, and with D3 chose the arrangement, and but for magnetic metals and some other magnets set the film's thinning and inner displacements and each slab's far face, which DFT holds as they are. r²SCAN+rVV10 in our DFT code (PAW, 480 eV, dipole correction) relaxed up to 6 Å on each side of the interface, and the same atoms of each slab alone, for up to three pairs of endings. The values are those of the pair with the highest work of separation less the cost of its two cuts, which is the potential's less what the bare slabs gain in DFT. Band edges are those of the unstrained bulk crystals in HSE06, plus any spin–orbit shift from r²SCAN in VASP, lined up by the atoms' potentials in each slab's middle, and followed to the interface along any field there.", "check_against_measurements": {"summary": "The barriers were compared with published measurements on 249 pairs, whatever face was measured and with a pair's two barriers related by its measured gap, and were 0.45 eV off for electrons and 0.53 for holes (root mean square), with the largest misses on wide gaps. Their differences between two substrates under one metal beat predicting none, though for electrons only narrowly without the gaps of over 5 eV, but those between two metals on one substrate didn't: they were 0.44 eV off against 0.38, though 70% of those measured at 0.2 eV or more had the right sign. The works were compared with those of 62 pairs, mostly from liquid drops on ceramics or glass and then raised by 28% (the median by which the solid metals' calculated surface energies exceed their liquids' measured surface tensions), and were 0.76 J/m² too high on average, most of all on nitrides, SiC and diamond, and their differences were worse than predicting none (1.04 against 0.54 J/m²). The dipole is unchecked. Where two metals' barriers were calculated to differ by 0.65 eV or more, the measured difference was typically a third of that, so a ranking of metals is the calculation's, and may not hold in real contacts. The 25 electron barriers that were calculated at 0.6 eV or less, with 1.5 eV or more for holes, were 0.5 eV too low on average. About a fifth of the library was added after this comparison: most of its magnets, ordered alloys and semimetals, every crystal of over 24 atoms, and those with Pr, Nd or a noble gas. Eleven electron barriers with those metals, seven of them Cr's, were then 0.77 eV off, or 0.43 without Cr on BN, which was 2.2 eV too low. Three more were stopped unfinished.", "properties": {"electron barrier": {"bar": "missed, with an error in a change of substrate of 0.63 eV, against a bar of 0.40 and 1.31 for predicting no change", "least_change_taken_as_resolved": "0.65 eV"}, "hole barrier": {"bar": "missed, with an error in a change of substrate of 0.80 eV, against a bar of 0.40 and 1.71 for predicting no change", "least_change_taken_as_resolved": "0.8 eV"}}, "failed": {"a barrier's change between two metals on one substrate": "an error of 0.44 eV, against a bar of 0.40 and 0.38 for predicting no change", "work of separation": "an error in a change of 1.04 J/m², against a bar of 0.45 and 0.54 for predicting no change"}}, "warnings": ["Nothing tests how far the two crystals would react in time, or whether this interface could be grown. Other faces, endings or oxygen contents can give very different values."], "caution": "Some of these results are doubtful; see the notes after them.", "substrate": {"formula": "In2Ge2O7", "space_group": "C2/m", "lattice_lengths_A": [6.693, 8.808, 4.938], "face": "(010)", "cells_in_the_ending": 1, "outer_planes_before_relaxing": "InO₂, Ge₂O₃ at 1.7 Å", "on_the_relaxed_bare_face": "each element's outermost atom lies at a depth of 0.0 Å for O, 0.2 Å for In and 1.5 Å for Ge", "hse06_gap_eV": 3.88, "r2scan_rvv10_gap_without_spin_orbit_coupling_eV": 2.72, "spin_orbit_coupling_included": true, "bare_ionisation_energy_eV": 8.25, "bare_electron_affinity_eV": 4.37}, "film": {"formula": "Au", "space_group": "Fm-3m", "lattice_lengths_A": [4.112, 4.112, 4.112], "face": "(111)", "cells_in_the_ending": 1, "outer_planes_before_relaxing": "Au, Au at 2.4 Å", "note": "The lattice lengths are the unstrained crystal's, and the bare levels the strained film's.", "bare_work_function_eV": 5.29}, "fit": "9 cells of Au(111) on 2 of In₂Ge₂O₇(010), with [1-21] along [001], in 64.6 Å² and 155 atoms; the film is strained by +0.8% and −2.7% in the plane and +1.3% along its normal", "values": {"electron_barrier_eV": 1.01, "hole_barrier_eV": 2.86, "work_of_separation_J_per_m2": 1.04, "shortest_distance_across_A": 2.33, "interface_dipole_eV": -0.1}, "standard_errors": {}, "definitions": {"electron_barrier_eV": "The substrate's conduction edge less the Fermi level.", "hole_barrier_eV": "The Fermi level less the substrate's valence edge.", "work_of_separation_J_per_m2": "The energy to part the interface into two relaxed slabs, with the film still strained.", "shortest_distance_across_A": "The shortest distance between an atom of the substrate and one of the film.", "interface_dipole_eV": "How far joining raises the film's levels against the substrate's, from where a common vacuum level puts them."}, "search": ["the learned potential PET-MAD, with D3's dispersion, relaxed 32 placings, and has a work of separation of 0.95 J/m² for this one", "In₂Ge₂O₇ ends, before relaxing and in one cell of its face, in InO₂, Ge₂O₃ at 1.7 Å"], "other_endings": [], "bonding": "shortest distance across 2.33 Å (Au–O, the film's atom first); contacts within 1.17 times their covalent radii and 0.7 Å of both atoms' shortest: Au–O 3.1 per nm² at 2.33–2.36 Å, Au–In 6.2 per nm² at 2.75–2.85 Å", "structure": {"cell_A": [[4.938, 0.0, 0.0], [2.082, 13.077, 0.0], [0.0, 0.0, 46.08]], "symbols": "In O O Ge Ge O O O O O In In O O Ge Ge O O O O O In In O O Ge Ge O O O O O In In O O Ge Ge O O O O O In In O O Ge Ge O O O O O In In O O Ge Ge O O O O O In In O O Ge Ge O O O O O In In O O Ge Ge O O O O O In In O O Ge Ge O O O O O In In O O Ge Ge O O O O O In Au Au Au Au Au Au Au Au Au Au Au Au Au Au Au Au Au Au Au Au Au Au Au Au Au Au Au Au Au Au Au Au Au Au Au Au Au Au Au Au Au Au Au Au Au", "substrate_atoms": 110, "positions_from_the_learned_potential_A": [[4.22, 3.27, 6.85], [0.71, 1.85, 6.64], [2.79, 4.69, 6.64], [1.89, 5.06, 8.11], [1.62, 1.48, 8.11], [2.47, 0.0, 7.72], [5.45, 4.0, 8.4], [3.0, 2.54, 8.4], [2.84, 5.07, 9.59], [0.67, 1.47, 9.59], [4.22, 3.27, 10.0], [4.94, 0.0, 10.95], [4.9, 4.84, 11.23], [3.55, 1.7, 11.23], [2.55, 1.73, 12.67], [0.96, 4.81, 12.67], [1.76, 3.27, 12.67], [1.22, 0.59, 12.67], [2.29, 5.95, 12.67], [3.52, 1.7, 14.13], [4.93, 4.84, 14.13], [4.94, 0.0, 14.37], [4.22, 3.27, 15.37], [0.71, 1.57, 15.61], [2.8, 4.97, 15.61], [1.83, 5.0, 17.07], [1.68, 1.54, 17.07], [2.47, 0.0, 17.07], [5.44, 3.86, 17.07], [3.01, 2.68, 17.07], [2.8, 4.97, 18.53], [0.71, 1.57, 18.53], [4.22, 3.27, 18.78], [4.94, 0.0, 19.77], [4.93, 4.84, 20.01], [3.52, 1.7, 20.01], [2.55, 1.73, 21.47], [0.96, 4.81, 21.47], [1.76, 3.27, 21.47], [1.22, 0.59, 21.47], [2.29, 5.95, 21.47], [3.53, 1.69, 22.93], [4.92, 4.84, 22.93], [0.0, 0.0, 23.18], [4.22, 3.27, 24.14], [0.7, 1.52, 24.48], [2.8, 4.99, 24.46], [1.85, 5.03, 25.94], [1.66, 1.48, 25.95], [1.17, 6.6, 26.2], [5.38, 4.0, 25.79], [3.04, 2.56, 25.79], [2.71, 4.76, 27.45], [0.79, 1.78, 27.45], [4.22, 3.26, 27.41], [2.8, 9.81, 6.85], [4.22, 8.39, 6.64], [6.3, 11.22, 6.64], [5.4, 11.6, 8.11], [5.13, 8.02, 8.11], [1.04, 6.54, 7.72], [4.02, 10.54, 8.4], [1.57, 9.08, 8.4], [6.35, 11.6, 9.59], [4.18, 8.01, 9.59], [2.8, 9.81, 10.0], [3.51, 6.54, 10.95], [3.47, 11.38, 11.23], [2.12, 8.24, 11.23], [6.06, 8.27, 12.67], [4.47, 11.34, 12.67], [5.27, 9.81, 12.67], [4.73, 7.13, 12.67], [5.8, 12.49, 12.67], [2.09, 8.24, 14.13], [3.5, 11.38, 14.13], [3.51, 6.54, 14.37], [2.8, 9.81, 15.37], [4.22, 8.11, 15.61], [6.31, 11.5, 15.61], [5.34, 11.54, 17.07], [5.19, 8.07, 17.07], [5.98, 6.54, 17.07], [4.01, 10.4, 17.07], [1.58, 9.22, 17.07], [6.31, 11.5, 18.53], [4.22, 8.11, 18.53], [2.8, 9.81, 18.78], [3.51, 6.54, 19.77], [3.5, 11.38, 20.01], [2.09, 8.24, 20.01], [6.06, 8.27, 21.47], [4.47, 11.34, 21.47], [5.27, 9.81, 21.47], [4.73, 7.13, 21.47], [5.8, 12.49, 21.47], [2.1, 8.23, 22.93], [3.49, 11.38, 22.93], [3.5, 6.53, 23.18], [2.8, 9.81, 24.15], [4.2, 8.04, 24.48], [6.33, 11.57, 24.49], [5.38, 11.57, 25.96], [5.17, 8.03, 25.94], [4.5, 13.03, 26.26], [4.02, 10.44, 25.81], [1.56, 9.19, 25.81], [6.34, 11.38, 27.43], [4.21, 8.19, 27.41], [2.8, 9.79, 27.41], [3.33, 8.96, 39.44], [1.68, 8.96, 36.97], [2.45, 10.43, 34.57], [3.32, 8.98, 32.2], [1.69, 8.93, 29.79], [5.76, 10.41, 39.44], [4.11, 10.42, 36.97], [4.88, 11.88, 34.57], [5.72, 10.44, 32.16], [4.01, 10.48, 29.8], [3.59, 0.24, 39.44], [1.94, 0.25, 36.97], [2.71, 1.71, 34.57], [3.53, 0.24, 32.14], [1.76, 0.3, 29.66], [3.24, 11.87, 39.44], [6.53, 11.87, 36.97], [0.29, 0.26, 34.57], [3.17, 11.91, 32.15], [6.34, 11.97, 29.69], [3.5, 3.15, 39.44], [1.85, 3.15, 36.97], [2.63, 4.62, 34.57], [3.47, 3.18, 32.22], [1.8, 3.18, 29.8], [1.08, 1.7, 39.44], [4.36, 1.7, 36.97], [5.14, 3.16, 34.57], [1.03, 1.71, 32.18], [4.2, 1.74, 29.81], [3.42, 6.05, 39.44], [1.77, 6.06, 36.97], [2.54, 7.52, 34.57], [3.4, 6.12, 32.11], [1.82, 6.05, 29.6], [0.99, 4.6, 39.44], [4.28, 4.61, 36.97], [5.05, 6.07, 34.57], [0.99, 4.65, 32.19], [4.33, 4.63, 29.82], [5.84, 7.51, 39.44], [4.19, 7.51, 36.97], [4.97, 8.97, 34.57], [5.82, 7.52, 32.12], [4.27, 7.48, 29.65]], "relaxed_positions_A": [[4.22, 3.27, 6.85], [0.71, 1.85, 6.64], [2.79, 4.69, 6.64], [1.89, 5.06, 8.11], [1.62, 1.48, 8.11], [2.47, 0.0, 7.72], [5.45, 4.0, 8.4], [3.0, 2.54, 8.4], [2.84, 5.07, 9.59], [0.67, 1.47, 9.59], [4.22, 3.27, 10.0], [4.94, 0.0, 10.95], [4.9, 4.84, 11.23], [3.55, 1.7, 11.23], [2.55, 1.73, 12.67], [0.96, 4.81, 12.67], [1.76, 3.27, 12.67], [1.22, 0.59, 12.67], [2.29, 5.95, 12.67], [3.52, 1.7, 14.13], [4.93, 4.84, 14.13], [4.94, 0.0, 14.37], [4.22, 3.27, 15.37], [0.71, 1.57, 15.61], [2.8, 4.97, 15.61], [1.83, 5.0, 17.07], [1.68, 1.54, 17.07], [2.47, 0.0, 17.07], [5.44, 3.86, 17.07], [3.01, 2.68, 17.07], [2.8, 4.97, 18.53], [0.71, 1.57, 18.53], [4.22, 3.27, 18.78], [4.94, 0.0, 19.77], [4.93, 4.84, 20.01], [3.52, 1.7, 20.01], [2.55, 1.73, 21.47], [0.96, 4.81, 21.47], [1.76, 3.27, 21.47], [1.22, 0.59, 21.47], [2.29, 5.95, 21.47], [3.54, 1.69, 22.92], [4.92, 4.84, 22.92], [0.0, 0.01, 23.18], [4.22, 3.27, 24.14], [0.71, 1.53, 24.48], [2.79, 4.98, 24.44], [1.85, 5.04, 25.92], [1.66, 1.48, 25.96], [1.2, 6.63, 26.12], [5.37, 4.01, 25.8], [3.04, 2.56, 25.8], [2.71, 4.78, 27.43], [0.78, 1.79, 27.44], [4.21, 3.28, 27.42], [2.8, 9.81, 6.85], [4.22, 8.39, 6.64], [6.3, 11.22, 6.64], [5.4, 11.6, 8.11], [5.13, 8.02, 8.11], [1.04, 6.54, 7.72], [4.02, 10.54, 8.4], [1.57, 9.08, 8.4], [6.35, 11.6, 9.59], [4.18, 8.01, 9.59], [2.8, 9.81, 10.0], [3.51, 6.54, 10.95], [3.47, 11.38, 11.23], [2.12, 8.24, 11.23], [6.06, 8.27, 12.67], [4.47, 11.34, 12.67], [5.27, 9.81, 12.67], [4.73, 7.13, 12.67], [5.8, 12.49, 12.67], [2.09, 8.24, 14.13], [3.5, 11.38, 14.13], [3.51, 6.54, 14.37], [2.8, 9.81, 15.37], [4.22, 8.11, 15.61], [6.31, 11.5, 15.61], [5.34, 11.54, 17.07], [5.19, 8.07, 17.07], [5.98, 6.54, 17.07], [4.01, 10.4, 17.07], [1.58, 9.22, 17.07], [6.31, 11.5, 18.53], [4.22, 8.11, 18.53], [2.8, 9.81, 18.78], [3.51, 6.54, 19.77], [3.5, 11.38, 20.01], [2.09, 8.24, 20.01], [6.06, 8.27, 21.47], [4.47, 11.34, 21.47], [5.27, 9.81, 21.47], [4.73, 7.13, 21.47], [5.8, 12.49, 21.47], [2.1, 8.24, 22.93], [3.49, 11.38, 22.93], [3.5, 6.53, 23.18], [2.8, 9.81, 24.15], [4.21, 8.05, 24.46], [6.31, 11.58, 24.48], [5.38, 11.57, 25.97], [5.17, 8.04, 25.93], [4.48, 13.02, 26.27], [4.03, 10.44, 25.82], [1.55, 9.21, 25.81], [6.37, 11.41, 27.41], [4.19, 8.16, 27.38], [2.81, 9.78, 27.43], [3.37, 8.92, 39.38], [1.72, 8.93, 36.91], [2.5, 10.39, 34.51], [3.34, 8.95, 32.17], [1.68, 8.96, 29.8], [5.8, 10.37, 39.38], [4.15, 10.38, 36.91], [4.92, 11.84, 34.51], [5.74, 10.42, 32.12], [4.0, 10.49, 29.81], [3.63, 0.2, 39.38], [1.98, 0.21, 36.91], [2.76, 1.67, 34.51], [3.55, 0.21, 32.1], [1.75, 0.3, 29.66], [3.29, 11.83, 39.38], [6.57, 11.83, 36.91], [0.33, 0.22, 34.51], [3.19, 11.89, 32.13], [6.32, 11.99, 29.67], [3.54, 3.11, 39.38], [1.89, 3.11, 36.91], [2.67, 4.58, 34.51], [3.49, 3.16, 32.19], [1.8, 3.19, 29.78], [1.12, 1.66, 39.38], [4.41, 1.66, 36.91], [5.18, 3.12, 34.51], [1.06, 1.69, 32.14], [4.19, 1.75, 29.82], [3.46, 6.02, 39.38], [1.81, 6.02, 36.91], [2.58, 7.48, 34.51], [3.41, 6.1, 32.09], [1.81, 6.07, 29.6], [1.03, 4.56, 39.38], [4.32, 4.57, 36.91], [5.1, 6.03, 34.51], [1.01, 4.63, 32.16], [4.33, 4.63, 29.84], [5.88, 7.47, 39.38], [4.23, 7.47, 36.91], [5.01, 8.94, 34.51], [5.83, 7.49, 32.08], [4.25, 7.49, 29.64]], "largest_force_eV_per_A": 0.064}, "notes_on_the_results": {"known_limit": "Against measurements of liquid metals on crystals with a gap, this method's works of separation did worse than predicting no change. They are those of ideal, clean faces, and can be many times the measured ones, above all on diamond, SiC and nitrides. "}, "run_times": ["structure search with the learned potential PET-MAD and D3 (155 atoms): 288 s on 16 vCPUs (Intel Xeon).", "r²SCAN+rVV10 potentials and edges of a bulk crystal in our DFT code (11 atoms): 6 s on 16 vCPUs (AMD EPYC).", "HSE06 band edges of a bulk crystal in our DFT code (11 atoms): 14 s on 16 vCPUs (Intel Xeon).", "r²SCAN+rVV10 relaxation of a slab in our DFT code, 3 runs (45 to 155 atoms): 81 to 564 s each on 16 vCPUs (AMD EPYC).", "r²SCAN+rVV10 single point of a slab in our DFT code (155 atoms): 298 s on 60 vCPUs (AMD EPYC).", "r²SCAN+rVV10 single point of a slab in our DFT code, 2 runs (45 to 110 atoms): 196 to 227 s each on 16 vCPUs (AMD EPYC)."]}